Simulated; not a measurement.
{"film": "amorphous In–Ga–Zn oxide (In:Ga:Zn = 3:1:2)", "defect": "one added O", "series": "Added O atoms in amorphous In–Ga–Zn oxide (In:Ga:Zn = 3:1:2), from site to site", "method": "Plane-wave PAW DFT in our DFT code, at the one k-point (¼, ¼, ¼) and at the film's own fixed lattice. r²SCAN found the structures, with the middle of a smooth cutoff at 330 eV in the searches and then at 540 eV. HSE06, DD-PBE0 and HISS are single points at those structures, at 510 eV. DD-PBE0 has 1/ε∞ = 0.26 of exact exchange, by the film's calculated ε∞, and HISS is a double range-separated hybrid. An even number of electrons was relaxed without spin, and then tested for a lower magnetic state in r²SCAN, but in the hybrids only at a peroxide's saddles with a narrow gap. \"HSE06, relaxed\" is no single point, but has each structure converged again in HSE06. At each charge DFT relaxed starting structures about the site. Where a first round of those gave a form of the wanted sort, with an even number of electrons, a learned potential proposed more. The lowest form of that sort was taken, which needn't be the lowest in the cell. Where hops were searched, it then settled, step by step, into any lower minimum that it reaches with its charge kept, either over less than 0.2 eV or, if that minimum is no hop away, by a way no higher than its lowest hop. The film wasn't annealed about it. At −2 the added O is an oxide ion like the rest, and is taken to be the one that is left over when all O are matched to the perfect film's sites by the least movement. At 0 two O are bonded, as a peroxide. The first starts lay within about 3.5 Å of the chosen O, and were followed wherever they relaxed to. The charge −1, which has one hole within 4.2 Å of the added O, was searched from their forms. A single hole counts as trapped if two atoms have at least 0.45 of its spin in r²SCAN, by Hirshfeld's moments. r²SCAN tends to spread a hole, and to distort the film too little about it. It may find none where a hybrid would, and the hybrids' single points may bind one too weakly. That, or a missed form, would make the correlation energy U too low. So a hole was also relaxed in HSE06 directly, with the metals pushed back from one O near the defect, and the spin set there. It began from r²SCAN's lowest minimum, or from the form with no hole, and r²SCAN's starts may include its result. In \"HSE06, relaxed\", levels and comparisons between sites take the lower of the two forms, unless that hole went over 4.2 Å away. Where it's over 0.1 eV the lower, those comparisons leave out the other methods' values that involve this charge, as a film's means always do. They leave out those values in every method where HSE06's hole didn't stay at the defect, and r²SCAN's lies over 0.2 eV above one that spread or went elsewhere. A hop moves the defect by over 1.5 Å, or changes which anions are bonded to each other. It keeps its charge all the way, and in r²SCAN has a barrier back of at least 0.15 eV. Ways on which the charge leaves for a band weren't aimed at, and don't count. An oxide ion often moves by pushing on the next, so any O within 3 Å of it may make that move. But where the spare's own place moves no more than 1.5 Å, it's called a rearrangement, and isn't ranked among the ion's hops. A peroxide's paths were searched without spin, so a lower one on which its two holes part would be missed. A hop's barrier is r²SCAN's highest saddle over the start, with no zero-point energy or correction for images. Where it has several, those within 0.1 eV of that one were tested too, and some lower ones, as where its prefactor is large. So was every saddle at which a peroxide's bond is over 1.6 Å long, or shared with a third O, as the hybrids raise those. Its rate adds the waiting time over any of them that lengthens the wait by a quarter or more in some method. An untested one may still be the slowest. A rate is along that one way, and counts no time in any minimum but the start. A hop's end may fall further. A single hop may be undone, so these aren't the activation energies of diffusion. Climbing-image nudged elastic bands (NEBs) ran towards the likeliest neighbouring minima. A saddle was sought at each hump, and any that converged was relaxed down both sides, until saddles, or NEBs with no hump, joined the two ends, or a few rounds had run. The lowest hops found are given, with each sort of end in turn. Rates are from harmonic transition-state theory with quantum modes and no thermal expansion, times Skodje and Truhlar's tunnelling factor for a parabolic barrier. A prefactor is one saddle's rate divided by exp(−barrier/kT), so it includes the zero-point energy, which the barrier leaves out. Every method's rate has r²SCAN's prefactor, in which any other mode within 15 cm⁻¹ of zero counts as 15. The modes are the whole cell's, at the lower cutoff. Structures and charges are r²SCAN's. A way that was still unjoined after a few rounds of NEBs was dropped, unless those put it under every joined hop, in which case more were run. In, Ga and Zn count as bonded to O, F or N within 2.65, 2.35 and 2.5 Å, and to Cl within 0.35 more. Two anions are bonded within 2.1 Å, or 2.3 with Cl. A metal's count of O leaves out an added O₂. Its bond to O is broken or made if it passes that length by 0.15 Å on both sides.", "film's_making": "The film is modelled by 7 cubic, periodic and stoichiometric cells of 168 atoms, with no surface and no hydrogen of their own. A learned potential cooled each from a melt, at 10 K/ps from 1,900 to 700 K, at no pressure. 1 more of this film's cells was dropped for beginning to crystallise. r²SCAN relaxed the cells to zero pressure, though a cube keeps a shear stress of about 1 GPa, and aged them: it put a vacancy (neutral, and +2) or a proton at each O, or a hydride beside each metal atom, relaxed, undid that and relaxed again, and kept any form that was over 0.04 eV lower with no O–O or metal–metal bond. A wider search can still find lower ones. A sputtered or ALD film isn't made so, and its structure may differ.", "known_errors": "At 14 sites of seven such defects in two compositions, r²SCAN's search was repeated with about twice the starts and paths. Two, of F and Cl in an O's place, found lower starts and hadn't ended. Of the others' 14 lowest barriers, eight stayed within 0.05 eV, and six fell, by 3 to 23%, so a lower hop is often missed. Converged again in cells four times as large, in r²SCAN at the lower cutoff, 13 barriers moved by 0.06 eV (root mean square; 4% of their mean), and one of them by about 20%. Another, which moves 26 atoms, didn't converge there. At the same structures, 94 r²SCAN barriers, none of them O₂'s, differed in VASP by 0.05 eV (root mean square; 4% of their mean), and the oxide ion's by 9%. Against the RPA at the same structures, 131 barriers of F, Cl, N₂ and the oxide ion differed by 8% in r²SCAN, 4% in HSE06, 5% in DD-PBE0 and 14% in HISS (root mean squares, over their mean of 1.3 eV). But 31 of a peroxide were on average 5% under the RPA's in r²SCAN, and 28% over it in HSE06, 33% in DD-PBE0 and 55% in HISS. These defects' prefactors weren't tested, and nor was the harmonic approximation.", "lab_check": "We know of no measured barrier or rate that is surely this defect's, so these values are unchecked.", "cell": {"atoms": "In36 Ga12 Zn24 O96", "side_Å": 12.87, "film's_density_g/cm³": 6.19}, "site": "cell 2, site 148, an O that was chosen at random, apart from its cell's others", "charges": [{"charge": "−2", "start": {"it_is": "an oxide ion", "its_anions": [{"atom": "O", "its_metals_(and_how_many_O_each_has)": "Ga at 2.01 Å (5 O), In at 2.08 Å (5 O), In at 2.11 Å (6 O)", "Bader_charge_e": -1.3}]}, "other_charges'_lowest_forms,_with_electrons_at_the_conduction_edge": {"0": {"away_Å": 5.7, "over_this_start,_with_that_move_but_no_barrier_eV": {"r²SCAN": 1.49, "HSE06": 1.7, "DD-PBE0": 2.38, "HISS": 2.49, "HSE06, relaxed": 1.8}}, "−1": {"away_Å": 3.5, "over_this_start,_with_that_move_but_no_barrier_eV": {"HSE06, relaxed": 1.3}}}, "search": "22 relaxations at neighbouring places, 36 NEBs and 34 saddles, some of which may be the same", "hops": [{"hop": "the spare oxide ion moves on", "the_spare's_place_moves,_whichever_O_takes_it,_by_Å": 3.95, "saddles_on_the_way": 3, "film's_change": {"furthest_move": "O by 1.57 Å", "move_over_0.5_Å": "8 O and 1 Ga", "bonds_broken": "2 In–O, 2 Ga–O and 3 Zn–O", "bonds_made": "2 In–O, 2 Ga–O and 2 Zn–O"}, "saddle": {"its_unstable_mode_moves_most": "O", "moving_O's_metals": "In at 1.99 Å (5 O), In at 2.00 Å (6 O)", "imaginary_wavenumber_cm⁻¹": 124}, "end": {"it_is": "an oxide ion", "its_anions": [{"atom": "O", "its_metals_(and_how_many_O_each_has)": "Zn at 1.99 Å (5 O), In at 2.12 Å (6 O), In at 2.21 Å (5 O), In at 2.26 Å (6 O)", "Bader_charge_e": -1.29}]}, "end_over_the_start_eV": {"r²SCAN": 0.36, "HSE06": 0.26, "DD-PBE0": 0.25, "HISS": 0.15, "HSE06, relaxed": 0.26}, "barrier_eV": {"r²SCAN": 0.51, "HSE06": 0.39, "DD-PBE0": 0.38, "HSE06, relaxed": 0.4}, "barrier's_range_across_methods": {"eV": 0.2, "percent_of_their_mean": 50}, "zero-point_change_eV": 0.02, "other_saddles_that_slow_it": [{"over_r²SCAN's_highest_eV": {"r²SCAN": -0.02, "HSE06": 0.04, "DD-PBE0": 0.04, "HISS": 0.12}, "imaginary_wavenumber_cm⁻¹": 86, "zero-point_change_eV": -0.02, "prefactor_THz": {"100 °C": 22.0, "250 °C": 21.0, "400 °C": 21.0}}, {"over_r²SCAN's_highest_eV": {"r²SCAN": -0.05, "HSE06": 0.0, "DD-PBE0": 0.01, "HISS": 0.11}, "imaginary_wavenumber_cm⁻¹": 112, "zero-point_change_eV": -0.02, "prefactor_THz": {"100 °C": 8.6, "250 °C": 8.1, "400 °C": 8.0}}], "rates": {"100 °C": {"prefactor_THz": 0.55, "log10_of_the_rate_per_second": {"r²SCAN": 4.8, "HSE06": 6.5, "DD-PBE0": 6.5, "HISS": 6.9, "HSE06, relaxed": 6.3}, "range_in_decades": 2.1}, "250 °C": {"prefactor_THz": 0.63, "log10_of_the_rate_per_second": {"r²SCAN": 6.8, "HSE06": 8.0, "DD-PBE0": 8.0, "HISS": 8.4, "HSE06, relaxed": 7.9}, "range_in_decades": 1.6}, "400 °C": {"prefactor_THz": 0.67, "log10_of_the_rate_per_second": {"r²SCAN": 8.0, "HSE06": 8.9, "DD-PBE0": 8.9, "HISS": 9.2, "HSE06, relaxed": 8.8}, "range_in_decades": 1.2}}, "notes": ["Its rates count the other saddles given too, while the barrier and the prefactor beside them are those of r²SCAN's highest alone. A height over it is from single points at both saddles, as the search left them, with spin tested only at a narrow gap. Relaxed HSE06 takes HSE06's."]}, {"hop": "the spare oxide ion moves on", "the_spare's_place_moves,_whichever_O_takes_it,_by_Å": 1.51, "saddles_on_the_way": 5, "film's_change": {"furthest_move": "O by 1.51 Å", "move_over_0.5_Å": "4 O and 1 Zn", "bonds_broken": "1 In–O, 1 Ga–O and 2 Zn–O", "bonds_made": "1 Ga–O and 3 Zn–O"}, "saddle": {"its_unstable_mode_moves_most": "O", "moving_O's_metals": "In at 1.98 Å (4 O), In at 2.12 Å (6 O)", "atoms_within_3.5_Å_of_the_moving_O_xyz": "O 0.00 0.00 0.00; In 1.76 0.63 0.66; In -0.62 -2.02 0.12; Ga 1.11 -0.70 -2.23; O -2.46 -0.97 0.38; Ga -2.29 0.57 1.33; O 0.46 0.97 -2.50; O 1.14 -2.32 1.13; O -0.15 -2.06 -2.08; O -1.66 2.28 1.15; O 1.03 1.68 2.42; O 2.77 -0.78 -1.36; Zn -1.46 1.42 -2.73; Zn -0.01 3.08 1.59; O -2.81 1.46 -1.42", "imaginary_wavenumber_cm⁻¹": 152}, "end": {"it_is": "an oxide ion", "its_anions": [{"atom": "O", "its_metals_(and_how_many_O_each_has)": "In at 1.98 Å (4 O), Ga at 1.98 Å (5 O), In at 2.15 Å (6 O)", "Bader_charge_e": -1.26}]}, "end_over_the_start_eV": {"r²SCAN": 0.72, "HSE06": 0.56, "DD-PBE0": 0.56, "HISS": 0.44, "HSE06, relaxed": 0.58}, "barrier_eV": {"r²SCAN": 0.92, "HSE06": 0.8, "DD-PBE0": 0.79, "HISS": 0.71, "HSE06, relaxed": 0.82}, "barrier's_range_across_methods": {"eV": 0.21, "percent_of_their_mean": 26}, "zero-point_change_eV": 0.03, "other_saddles_that_slow_it": [{"over_r²SCAN's_highest_eV": {"r²SCAN": -0.03, "HSE06": -0.04, "DD-PBE0": -0.04, "HISS": -0.03}, "imaginary_wavenumber_cm⁻¹": 124, "zero-point_change_eV": 0.04, "prefactor_THz": {"100 °C": 0.18, "250 °C": 0.22, "400 °C": 0.24}}], "rates": {"100 °C": {"prefactor_THz": 0.69, "log10_of_the_rate_per_second": {"r²SCAN": -1.0, "HSE06": 0.7, "DD-PBE0": 0.8, "HISS": 1.8, "HSE06, relaxed": 0.4}, "range_in_decades": 2.8}, "250 °C": {"prefactor_THz": 0.84, "log10_of_the_rate_per_second": {"r²SCAN": 2.6, "HSE06": 3.8, "DD-PBE0": 3.8, "HISS": 4.6, "HSE06, relaxed": 3.6}, "range_in_decades": 2.0}, "400 °C": {"prefactor_THz": 0.91, "log10_of_the_rate_per_second": {"r²SCAN": 4.5, "HSE06": 5.5, "DD-PBE0": 5.5, "HISS": 6.1, "HSE06, relaxed": 5.3}, "range_in_decades": 1.6}}, "notes": ["Its rates count the other saddle given too, while the barrier and the prefactor beside them are those of r²SCAN's highest alone. A height over it is from single points at both saddles, as the search left them, with spin tested only at a narrow gap. Relaxed HSE06 takes HSE06's."]}], "barriers_of_the_other_hops_that_were_found,_in_r²SCAN_at_the_lower_cutoff_eV": [1.17, 1.4, 1.41, 1.52, 1.93, 2.42]}, {"charge": "0", "start": {"it_is": "a peroxide ion", "bonds": ["O–O at 1.493 Å"], "its_anions": [{"atom": "O", "its_metals_(and_how_many_O_each_has)": "Ga at 1.88 Å (4 O), In at 2.31 Å (6 O), In at 2.47 Å (6 O)", "Bader_charge_e": -0.76}, {"atom": "O", "its_metals_(and_how_many_O_each_has)": "In at 2.17 Å (6 O), In at 2.25 Å (6 O)", "Bader_charge_e": -0.68}]}, "other_charges'_lowest_forms,_with_electrons_at_the_conduction_edge": {"−1": {"away_Å": 6.6, "over_this_start,_with_that_move_but_no_barrier_eV": {"HSE06, relaxed": -0.51}}, "−2": {"away_Å": 5.7, "over_this_start,_with_that_move_but_no_barrier_eV": {"r²SCAN": -1.49, "HSE06": -1.7, "DD-PBE0": -2.38, "HISS": -2.49, "HSE06, relaxed": -1.8}}}, "search": "36 relaxations at neighbouring places, 15 NEBs and 20 saddles, some of which may be the same", "hops": [{"hop": "the O–O bond passes to another pair of O", "saddles_on_the_way": 1, "film's_change": {"furthest_move": "O by 1.72 Å", "move_over_0.5_Å": "1 O", "bonds_broken": "1 In–O", "bonds_made": "1 Ga–O"}, "saddle": {"its_unstable_mode_moves_most": "O", "bonds": ["O–O at 2.096 Å", "O–O at 1.834 Å"], "its_anions": [{"atom": "O", "its_metals_(and_how_many_O_each_has)": "Zn at 2.06 Å (4 O), In at 2.11 Å (5 O), In at 2.40 Å (6 O), In at 2.63 Å (5 O)", "Bader_charge_e": -1.09}, {"atom": "O", "its_metals_(and_how_many_O_each_has)": "Ga at 2.02 Å (5 O), In at 2.17 Å (6 O), In at 2.35 Å (6 O)", "Bader_charge_e": -0.75}, {"atom": "O", "its_metals_(and_how_many_O_each_has)": "Ga at 1.95 Å (5 O), In at 2.18 Å (6 O), In at 2.31 Å (6 O)", "Bader_charge_e": -0.97}], "moving_O's_metals": "Ga at 2.02 Å (5 O), In at 2.17 Å (6 O), In at 2.35 Å (6 O)", "atoms_within_3.5_Å_of_the_moving_O_xyz": "O 0.00 0.00 0.00; O -1.73 0.43 -0.42; Ga -0.78 1.74 0.66; O 1.93 -0.21 0.80; In 1.49 1.01 -1.22; In -1.62 -1.70 0.04; O 0.79 2.56 0.09; O 0.07 -2.83 -0.48; In 1.40 -2.22 1.21; O -0.57 -2.04 1.98; O -0.95 1.52 2.47; O 2.24 -0.73 -2.31; Zn 1.95 0.62 2.68; Zn -0.68 -0.57 3.26", "imaginary_wavenumber_cm⁻¹": 255}, "end": {"it_is": "a peroxide ion", "bonds": ["O–O at 1.498 Å"], "its_anions": [{"atom": "O", "its_metals_(and_how_many_O_each_has)": "In at 2.16 Å (5 O), Ga at 2.19 Å (5 O), In at 2.58 Å (6 O)", "Bader_charge_e": -0.72}, {"atom": "O", "its_metals_(and_how_many_O_each_has)": "Zn at 2.09 Å (4 O), In at 2.15 Å (5 O)", "Bader_charge_e": -0.72}]}, "end_over_the_start_eV": {"r²SCAN": -0.11, "HSE06": -0.13, "DD-PBE0": -0.13, "HISS": -0.16, "HSE06, relaxed": -0.12}, "barrier_eV": {"r²SCAN": 0.72, "HSE06": 1.1, "DD-PBE0": 1.13, "HSE06, relaxed": 1.12}, "barrier's_range_across_methods": {"eV": 0.7, "percent_of_their_mean": 64}, "zero-point_change_eV": -0.04, "rates": {"100 °C": {"prefactor_THz": 6.0, "log10_of_the_rate_per_second": {"r²SCAN": 3.1, "HSE06": -2.0, "DD-PBE0": -2.5, "HISS": -6.3, "HSE06, relaxed": -2.3}, "range_in_decades": 9.4}, "250 °C": {"prefactor_THz": 4.9, "log10_of_the_rate_per_second": {"r²SCAN": 5.8, "HSE06": 2.1, "DD-PBE0": 1.8, "HISS": -0.9, "HSE06, relaxed": 1.9}, "range_in_decades": 6.7}, "400 °C": {"prefactor_THz": 4.4, "log10_of_the_rate_per_second": {"r²SCAN": 7.3, "HSE06": 4.4, "DD-PBE0": 4.2, "HISS": 2.1, "HSE06, relaxed": 4.3}, "range_in_decades": 5.2}}}], "barriers_of_the_other_hops_that_were_found,_in_r²SCAN_at_the_lower_cutoff_eV": [0.82, 0.85, 0.9, 1.5, 1.52, 2.08], "notes": ["r²SCAN's search also met a minimum 0.34 eV under the start, with the defect 2.9 Å away and 2 of the atoms moved by over 0.5 Å.", "In r²SCAN, HSE06, DD-PBE0, HISS and relaxed HSE06, another charge's lowest form lies under the top of every hop that was found, so it may sooner change its charge in a film that has free electrons. Doing so in place may take more."]}], "note_on_the_runs": "A run of rough relaxations has up to four, with the time of all and the steps of the longest.", "run_times": ["rough r²SCAN relaxations of a search, in our DFT code, 15 runs (169 atoms): 359 to 2,029 s each on 4 vCPUs (AMD EPYC, AMD EPYC 9755, Intel Xeon).", "rough r²SCAN bands, with their saddles and descents, in our DFT code, 51 runs (169 atoms): 181 to 4,907 s each on 4 vCPUs (AMD EPYC, AMD EPYC 9755, Intel Xeon).", "r²SCAN saddle search and single point, in our DFT code, 3 runs (169 atoms): 335 to 796 s each on 8 vCPUs (AMD EPYC 9755, Intel Xeon).", "single points in HSE06, DD-PBE0, HISS, with the search for lower states, in our DFT code, 6 runs (169 atoms): 38 to 51 s each on one H100.", "HSE06 saddle search and single point, in our DFT code, 3 runs (169 atoms): 29 to 36 s each on one H100.", "r²SCAN relaxation and single point, in our DFT code, 3 runs (169 atoms): 313 to 611 s each on 8 vCPUs (AMD EPYC 9755, Intel Xeon).", "HSE06 relaxation and single point, in our DFT code, 3 runs (169 atoms): 28 to 33 s each on one H100.", "the whole cell's rough r²SCAN force constants, by finite differences, in our DFT code, 9 runs (169 atoms): 176 to 227 s each on one H100.", "single points in r²SCAN, HSE06, DD-PBE0, HISS, with the search for lower states, in our DFT code, 6 runs (169 atoms): 41 to 64 s each on one H100."]}